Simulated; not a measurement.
{"title": "S dissolved in Pd, between its sites and at its vacancies", "series": ["Light impurities in Pd, at vacancies", "Light impurities in Pd, between the sites", "S in elemental metals, at vacancies", "S in elemental metals, between the sites"], "method": "Plane-wave PAW DFT in VASP 6.6.1, in a neutral periodic cell of the ideal crystal, of fixed size, with no spin–orbit coupling. The supercells have no spin, though PBEsol tested the guest's main structures for a moment. The learned potentials PET-OMat-S 1.0 and PET-MAD-S 1.6 proposed structures and shaped the optimiser's steps, and give none of the values. r²SCAN relaxed them with quicker settings: a coarse 2×2×2 k-mesh, a smearing of 0.2 eV, a cutoff of 400 eV, and softer PAW datasets, some with fewer semicore shells. Those also gave the guest's force constants, by central differences with the host held still. Its final energies are single points at 500 eV, with the recommended or harder datasets, on a 5×5×5 mesh in the coarse mesh's density (Harris's energy), extrapolated from a smearing of 0.1 eV to none. For those each structure was given any symmetry that it had within 0.1 Å, and stretched to those datasets' lattice, which was relaxed at 800 eV. r²SCAN+rVV10, PBEsol and RPBE gave single points at those structures on the coarse mesh, stretched to each one's own lattice (for r²SCAN+rVV10 only to first order, by the pressure), and take r²SCAN's correction for the mesh and its force constants. Each relaxed its own gases and elements.", "search": "Each potential relaxed the guest from starts all over the crystal and within 2.8 Å of each vacancy, and shook the lowest forms. r²SCAN screened the unlike low ones by single points, and relaxed the likeliest. A lower form can be missed, and the guest meets no other defect or guest. Twenty random cases were searched again, harder and from another seed but with the same potentials. They gave no lower interstitial, and one trap that was 0.04 eV lower. ", "definitions": "A solution energy is that of putting one guest atom in the crystal, in the lowest form found, and is positive where that costs energy. It's static unless it has the zero-point energies, of the guest and the gas alone. At a vacancy the guest may take the empty site or lie beside it, and the removed atom joins the host. A binding energy is that gained when an interstitial guest meets a vacancy that is already there. A solubility is the guests per host atom in equilibrium with 1 bar of each named gas, for an ideal gas and guests that don't meet. Above about −2 it only says how far the guest's activity must fall for the solution to be dilute, and any compound that the guest forms with the host would cap it. Values at a temperature count the guest's own harmonic vibrations and its equivalent places, but not the host's vibrations, expansion, melting or changes of phase, which can be worth a decade or two. A relaxation volume is the defect's swelling of the crystal at a fixed shape: the rise in the cell's pressure times its volume, over the bulk modulus for an even scaling of the perfect crystal. A free crystal's can differ much where the crystal is anisotropic or its atoms shift under pressure, and a small one even in sign. The strain energy is roughly what the even swelling would release, and hasn't been taken off.", "known_errors": "We found no sound measurement for this sort of guest and host, so these values are unchecked. In tests, a still finer mesh moved solution and binding energies by up to 0.07 eV (6%) in eight cases, harder datasets at 600 eV by up to 0.04 eV (1%) in six, and a self-consistent density moved five solution energies by up to 0.03 eV (1%). Seventeen metals' vacancies were within 3% of a second program's. The fine mesh's own correction can be 0.6 eV (20 to 60%), so the other methods, which borrow it, aren't wholly independent. The cell's size wasn't tested. Relaxation volumes come from the coarse mesh, and were up to 12% off for five interstitials, and probably about 20% for copper's vacancy, though one doubtful test gave 50%.", "doubts": ["With spin, r²SCAN makes this crystal ferromagnetic, though PBEsol doesn't. These runs leave that out."], "host": {"name": "Pd", "structure": "face-centred cubic", "space_group": "Fm-3m (225)", "r²SCAN lattice constants, Å": [3.915, 3.915, 3.915], "r²SCAN bulk modulus, under a uniform stretch with no relaxation, GPa": 184, "supercell": "108 sites, about 12 Å or more from their images"}, "forms": {"as an interstitial": {"solution energy, eV": {"from S₂ gas": {"static": {"r²SCAN": -0.48, "r²SCAN+rVV10": -0.58, "PBEsol": -0.56, "RPBE": -0.2}, "with zero-point energies": {"r²SCAN": -0.43, "r²SCAN+rVV10": -0.53, "PBEsol": -0.51, "RPBE": -0.14}}, "from H₂S, leaving H₂": {"static": {"r²SCAN": 0.34, "r²SCAN+rVV10": 0.23, "PBEsol": 0.4, "RPBE": 0.57}, "with zero-point energies": {"r²SCAN": 0.28, "r²SCAN+rVV10": 0.17, "PBEsol": 0.34, "RPBE": 0.52}}}, "agreement": "r²SCAN, r²SCAN+rVV10, PBEsol and RPBE put the static solution energy from S₂ gas from -0.58 to -0.20 eV, a spread of 79% of r²SCAN's value.", "log₁₀ of the solubility in this form": {"under S₂": {"100 °C": {"r²SCAN": 0.7, "r²SCAN+rVV10": 2.1, "PBEsol": 1.8, "RPBE": -3.1}, "400 °C": {"r²SCAN": -1.9, "r²SCAN+rVV10": -1.2, "PBEsol": -1.3, "RPBE": -4.1}, "800 °C": {"r²SCAN": -3.1, "r²SCAN+rVV10": -2.6, "PBEsol": -2.7, "RPBE": -4.5}}, "under H₂S and H₂": {"100 °C": {"r²SCAN": -7.2, "r²SCAN+rVV10": -5.8, "PBEsol": -8.1, "RPBE": -10.5}, "400 °C": {"r²SCAN": -5.3, "r²SCAN+rVV10": -4.5, "PBEsol": -5.8, "RPBE": -7.1}, "800 °C": {"r²SCAN": -4.3, "r²SCAN+rVV10": -3.8, "PBEsol": -4.6, "RPBE": -5.4}}}, "r²SCAN's lowest form": {"form": "The guest lies 1.96 Å from the nearest site, which is one of Pd.", "guest's nearest atoms' distances, Å": {"Pd": [2.17, 2.17, 2.17, 2.17, 2.17, 2.17]}, "guest's Bader charge, e": -0.02, "guest's Bader volume, Å³": 10.4, "quanta of the guest's vibrations, meV": [51, 51, 51], "relaxation volume, Å³": 20.0, "strain energy of the fixed cell, eV": 0.14, "atoms around the guest (x y z from it, Å)": "Pd 0.00 0.00 -2.17; Pd 0.00 0.00 2.17; Pd -2.17 0.00 0.00; Pd 2.17 0.00 0.00; Pd 0.00 -2.17 0.00; Pd 0.00 2.17 0.00; Pd -1.99 -1.99 -1.99; Pd -1.99 1.99 -1.99; Pd 1.99 -1.99 -1.99; Pd 1.99 1.99 -1.99; Pd -1.99 -1.99 1.99; Pd -1.99 1.99 1.99; Pd 1.99 -1.99 1.99; Pd 1.99 1.99 1.99"}}, "at a vacancy": {"lone vacancy's formation energy, eV": {"r²SCAN": 1.2, "r²SCAN+rVV10": 1.35, "PBEsol": 1.44, "RPBE": 1.02}, "solution energy, with the making of the vacancy, eV": {"from S₂ gas": {"static": {"r²SCAN": -0.58, "r²SCAN+rVV10": -0.73, "PBEsol": -0.86, "RPBE": -0.26}, "with zero-point energies": {"r²SCAN": -0.57, "r²SCAN+rVV10": -0.72, "PBEsol": -0.85, "RPBE": -0.25}}, "from H₂S, leaving H₂": {"static": {"r²SCAN": 0.24, "r²SCAN+rVV10": 0.09, "PBEsol": 0.11, "RPBE": 0.51}, "with zero-point energies": {"r²SCAN": 0.14, "r²SCAN+rVV10": -0.02, "PBEsol": 0.01, "RPBE": 0.41}}}, "binding energy, eV": {"static": {"r²SCAN": 1.3, "r²SCAN+rVV10": 1.5, "PBEsol": 1.73, "RPBE": 1.09}, "with zero-point energies": {"r²SCAN": 1.34, "r²SCAN+rVV10": 1.54, "PBEsol": 1.78, "RPBE": 1.13}}, "agreement": "r²SCAN, r²SCAN+rVV10, PBEsol and RPBE put the static binding energy from 1.09 to 1.73 eV, a spread of 49% of r²SCAN's value.", "log₁₀ of the vacancies per host atom that would trap half of the guests": {"100 °C": {"r²SCAN": -19.5, "r²SCAN+rVV10": -22.1, "PBEsol": -25.3, "RPBE": -16.6}, "400 °C": {"r²SCAN": -11.6, "r²SCAN+rVV10": -13.1, "PBEsol": -14.8, "RPBE": -10.0}, "800 °C": {"r²SCAN": -7.9, "r²SCAN+rVV10": -8.9, "PBEsol": -10.0, "RPBE": -6.9}}, "log₁₀ of the solubility in this form, with vacancies in equilibrium": {"under S₂": {"100 °C": {"r²SCAN": 4.0, "r²SCAN+rVV10": 6.0, "PBEsol": 7.7, "RPBE": -0.3}, "400 °C": {"r²SCAN": 0.7, "r²SCAN+rVV10": 1.8, "PBEsol": 2.7, "RPBE": -1.7}, "800 °C": {"r²SCAN": -0.8, "r²SCAN+rVV10": -0.1, "PBEsol": 0.5, "RPBE": -2.3}}, "under H₂S and H₂": {"100 °C": {"r²SCAN": -3.9, "r²SCAN+rVV10": -1.9, "PBEsol": -2.2, "RPBE": -7.7}, "400 °C": {"r²SCAN": -2.7, "r²SCAN+rVV10": -1.6, "PBEsol": -1.7, "RPBE": -4.8}, "800 °C": {"r²SCAN": -2.0, "r²SCAN+rVV10": -1.3, "PBEsol": -1.4, "RPBE": -3.3}}}, "in r²SCAN": {"form": "The guest lies 0.7 Å from the nearest site, which is one of Pd. Site with no atom of its own within 0.7 Å: Pd (0.7 Å from the guest).", "guest's nearest atoms' distances, Å": {"Pd": [2.35, 2.35, 2.35, 2.35, 2.84, 2.84, 2.84, 2.84]}, "guest's Bader charge, e": -0.22, "guest's Bader volume, Å³": 14.7, "quanta of the guest's vibrations, meV": [21, 21, 26], "relaxation volume, Å³": 2.0, "strain energy of the fixed cell, eV": 0.0, "atoms around the guest (x y z from it, Å)": "Pd 0.00 -1.97 -1.28; Pd 0.00 1.97 -1.28; Pd -1.97 0.00 -1.28; Pd 1.97 0.00 -1.28; Pd -1.94 -1.94 0.72; Pd -1.94 1.94 0.72; Pd 1.94 -1.94 0.72; Pd 1.94 1.94 0.72; Pd 0.00 0.00 -3.28; Pd 0.00 -1.95 2.66; Pd 0.00 1.95 2.66; Pd -1.95 0.00 2.66; Pd 1.95 0.00 2.66"}}}, "run_times": ["a perfect crystal, relaxed in r²SCAN in VASP, 3 runs (1 atoms): 55 to 82 s each on 32 vCPUs (AMD EPYC).", "a perfect crystal, relaxed in PBEsol in VASP, 2 runs (1 atoms): 44 to 87 s each on 32 vCPUs (AMD EPYC).", "a perfect crystal, relaxed in RPBE in VASP, 2 runs (1 atoms): 51 to 67 s each on 32 vCPUs (AMD EPYC).", "a perfect crystal, relaxed in r²SCAN+rVV10 in VASP, 2 runs (1 atoms): 38 to 64 s each on 32 vCPUs (AMD EPYC).", "a reference gas, relaxed in r²SCAN in VASP, with its vibrations, 3 runs (2 to 3 atoms): 197 to 384 s each on 16 vCPUs (AMD EPYC).", "a reference gas, relaxed in PBEsol in VASP, with its vibrations, 3 runs (2 to 3 atoms): 159 to 232 s each on 16 vCPUs (AMD EPYC).", "a reference gas, relaxed in RPBE in VASP, with its vibrations, 3 runs (2 to 3 atoms): 90 to 222 s each on 16 vCPUs (AMD EPYC, Intel Xeon).", "a reference gas, relaxed in r²SCAN+rVV10 in VASP, with its vibrations, 3 runs (2 to 3 atoms): 550 to 1,131 s each on 16 vCPUs (AMD EPYC, Intel Xeon).", "single points in r²SCAN and r²SCAN+rVV10 in VASP, with Bader charges by critic2, and r²SCAN's levels on the fine mesh, 5 runs (107 to 109 atoms): 2,719 to 4,728 s each on 32 vCPUs (AMD EPYC, Intel Xeon).", "a PBEsol single point in VASP, on the coarse mesh, 5 runs (107 to 109 atoms): 579 to 1,155 s each on 16 vCPUs (AMD EPYC, Intel Xeon).", "a RPBE single point in VASP, on the coarse mesh, 5 runs (107 to 109 atoms): 672 to 1,257 s each on 16 vCPUs (AMD EPYC, Intel Xeon).", "a search for forms and paths with the learned potential PET-OMat-S 1.0, which only proposes structures (109 atoms): 486 s on 8 vCPUs (AMD EPYC).", "a search for forms and paths with the learned potential PET-MAD-S 1.6, which only proposes structures (109 atoms): 722 s on 8 vCPUs (AMD EPYC).", "the choice of the next runs, with any further paths from the learned potential PET-OMat-S 1.0, 3 runs: 2 to 3 s each on 4 vCPUs (AMD EPYC).", "a r²SCAN single point in VASP, to screen a proposed structure, 7 runs (108 to 109 atoms): 914 to 1,662 s each on 16 vCPUs (AMD EPYC, Intel Xeon).", "a r²SCAN relaxation in VASP, with the guest's force constants, 3 runs (108 to 109 atoms): 2,263 to 2,831 s each on 32 vCPUs (AMD EPYC).", "a r²SCAN search for a saddle in VASP, with the guest's force constants and a descent to its ends (109 atoms): 6,471 s on 32 vCPUs (Intel Xeon).", "PBEsol single points in VASP, with and without spin, 3 runs (108 to 109 atoms): 2,096 to 2,505 s each on 16 vCPUs (AMD EPYC, Intel Xeon).", "a search for single sites' forms with the learned potential PET-MAD-S 1.6, which only proposes structures (107 atoms): 170 s on 4 vCPUs (AMD EPYC).", "a search for single sites' forms with the learned potential PET-OMat-S 1.0, which only proposes structures (107 atoms): 77 s on 4 vCPUs (AMD EPYC).", "a r²SCAN relaxation in VASP (107 atoms): 1,907 s on 32 vCPUs (AMD EPYC).", "a search for the guest's forms at a vacancy with the learned potential PET-OMat-S 1.0, which only proposes structures (108 atoms): 182 s on 8 vCPUs (AMD EPYC).", "a search for the guest's forms at a vacancy with the learned potential PET-MAD-S 1.6, which only proposes structures (108 atoms): 293 s on 8 vCPUs (AMD EPYC)."]}